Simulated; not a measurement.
{"series": "The (110) films of WSi2 (C11b), with Cl on the upper face", "what_changes": "the thickness", "about": "These values are gathered from the members' own records, and the series may have further members that aren't given here. A pair of members is compared in the methods that have both. The methods disagree on it if two put it in opposite orders, each by more than any stated margin, and it's otherwise too close to tell if one is within that margin. Signs are counted likewise. A percentage is null where the mean size is within the margin. Agreement between methods doesn't show that they're right.", "quantities": [{"quantity": "the ballistic conductance per area along [1-1-1], in 1/(fΩ m²)", "methods_and_checks": [{"for": ["0.68 nm, of W3ClSi6"], "about": "Plane-wave DFT in VASP, for perfect, free-standing cuts through the crystal, relaxed in r²SCAN, and scaled to each other method's lattice. The cover has one atom in each repeat of the bare film, or 5.6 per nm². It's perfectly ordered, so it changes the bands but scatters nothing. Its atoms lie 4.5 Å apart, in rows that are 3.9 Å apart and run at 0° to [1-1-1] and 60° to [1-10]. Sizes are nominal. The ballistic conductance counts the open channels at 300 K, and isn't a resistivity. It hasn't been checked against measurements."}, {"for": ["1.14 nm, of W5ClSi10"], "about": "Plane-wave DFT in VASP, for perfect, free-standing cuts through the crystal, relaxed in r²SCAN, and scaled to each other method's lattice. The cover has one atom in each repeat of the bare film, or 5.6 per nm². It's perfectly ordered, so it changes the bands but scatters nothing. Its atoms lie 4.5 Å apart, in rows that are 3.9 Å apart and run at 60° to [1-1-1] and 60° to [1-10]. PBEsol+SOC has spin–orbit coupling. Sizes are nominal. The ballistic conductance counts the open channels at 300 K, and isn't a resistivity. It hasn't been checked against measurements."}], "members": [{"member": "0.68 nm, of W3ClSi6", "note": "It has moments in r²SCAN, unlike the bulk in these runs. r²SCAN tends to overestimate a metal's moments, so they may be too large or spurious.", "r²SCAN": 0.475, "PBEsol": 0.658, "RPBE": 0.555}, {"member": "1.14 nm, of W5ClSi10", "r²SCAN": 0.451, "PBEsol": 0.498, "RPBE": 0.492, "PBEsol+SOC": 0.443}], "agreement": {"margin": 0.005, "all methods": {"on_each_member's_sign": {"agree": 2, "disagree": 0}, "on_each_pair's_order": {"agree": 1, "disagree": 0}}, "PBEsol against r²SCAN": {"on_each_member's_sign": {"agree": 2, "disagree": 0}, "on_each_pair's_order": {"agree": 1, "disagree": 0}, "mean_difference": 0.115, "mean_absolute_difference_as_percent_of_the_mean_size": 24.8, "mean_absolute_difference_in_changes_between_members_as_percent_of_their_mean_size": 566.7}, "RPBE against r²SCAN": {"on_each_member's_sign": {"agree": 2, "disagree": 0}, "on_each_pair's_order": {"agree": 1, "disagree": 0}, "mean_difference": 0.0605, "mean_absolute_difference_as_percent_of_the_mean_size": 13.1, "mean_absolute_difference_in_changes_between_members_as_percent_of_their_mean_size": 162.5}}}, {"quantity": "the ballistic conductance per area along [1-10], in 1/(fΩ m²)", "methods_and_checks": [{"for": ["0.68 nm, of W3ClSi6"], "about": "Plane-wave DFT in VASP, for perfect, free-standing cuts through the crystal, relaxed in r²SCAN, and scaled to each other method's lattice. The cover has one atom in each repeat of the bare film, or 5.6 per nm². It's perfectly ordered, so it changes the bands but scatters nothing. Its atoms lie 4.5 Å apart, in rows that are 3.9 Å apart and run at 0° to [1-1-1] and 60° to [1-10]. Sizes are nominal. The ballistic conductance counts the open channels at 300 K, and isn't a resistivity. It hasn't been checked against measurements."}, {"for": ["1.14 nm, of W5ClSi10"], "about": "Plane-wave DFT in VASP, for perfect, free-standing cuts through the crystal, relaxed in r²SCAN, and scaled to each other method's lattice. The cover has one atom in each repeat of the bare film, or 5.6 per nm². It's perfectly ordered, so it changes the bands but scatters nothing. Its atoms lie 4.5 Å apart, in rows that are 3.9 Å apart and run at 60° to [1-1-1] and 60° to [1-10]. PBEsol+SOC has spin–orbit coupling. Sizes are nominal. The ballistic conductance counts the open channels at 300 K, and isn't a resistivity. It hasn't been checked against measurements."}], "members": [{"member": "0.68 nm, of W3ClSi6", "note": "It has moments in r²SCAN, unlike the bulk in these runs. r²SCAN tends to overestimate a metal's moments, so they may be too large or spurious.", "r²SCAN": 0.517, "PBEsol": 0.618, "RPBE": 0.551}, {"member": "1.14 nm, of W5ClSi10", "r²SCAN": 0.413, "PBEsol": 0.449, "RPBE": 0.412, "PBEsol+SOC": 0.39}], "agreement": {"margin": 0.004, "all methods": {"on_each_member's_sign": {"agree": 2, "disagree": 0}, "on_each_pair's_order": {"agree": 1, "disagree": 0}}, "PBEsol against r²SCAN": {"on_each_member's_sign": {"agree": 2, "disagree": 0}, "on_each_pair's_order": {"agree": 1, "disagree": 0}, "mean_difference": 0.0685, "mean_absolute_difference_as_percent_of_the_mean_size": 14.7, "mean_absolute_difference_in_changes_between_members_as_percent_of_their_mean_size": 62.5}, "RPBE against r²SCAN": {"on_each_member's_sign": {"agree": 2, "disagree": 0}, "on_each_pair's_order": {"agree": 1, "disagree": 0}, "mean_difference": 0.0165, "mean_absolute_difference_as_percent_of_the_mean_size": 3.8, "mean_absolute_difference_in_changes_between_members_as_percent_of_their_mean_size": 33.7}}}, {"quantity": "the adsorption energy over half a molecule, in eV", "methods_and_checks": [{"for": ["0.68 nm, of W3ClSi6"], "about": "Plane-wave DFT in VASP, for perfect, free-standing cuts through the crystal, relaxed in r²SCAN, and scaled to each other method's lattice. The cover has one atom in each repeat of the bare film, or 5.6 per nm². It's perfectly ordered, so it changes the bands but scatters nothing. Its atoms lie 4.5 Å apart, in rows that are 3.9 Å apart and run at 0° to [1-1-1] and 60° to [1-10]. Sizes are nominal. The ballistic conductance counts the open channels at 300 K, and isn't a resistivity. It hasn't been checked against measurements."}, {"for": ["1.14 nm, of W5ClSi10"], "about": "Plane-wave DFT in VASP, for perfect, free-standing cuts through the crystal, relaxed in r²SCAN, and scaled to each other method's lattice. The cover has one atom in each repeat of the bare film, or 5.6 per nm². It's perfectly ordered, so it changes the bands but scatters nothing. Its atoms lie 4.5 Å apart, in rows that are 3.9 Å apart and run at 60° to [1-1-1] and 60° to [1-10]. PBEsol+SOC has spin–orbit coupling. Sizes are nominal. The ballistic conductance counts the open channels at 300 K, and isn't a resistivity. It hasn't been checked against measurements."}], "members": [{"member": "0.68 nm, of W3ClSi6", "note": "It has moments in r²SCAN, unlike the bulk in these runs. r²SCAN tends to overestimate a metal's moments, so they may be too large or spurious.", "r²SCAN": -2.2, "PBEsol": -2.11, "RPBE": -1.85}, {"member": "1.14 nm, of W5ClSi10", "r²SCAN": -2.25, "PBEsol": -2.18, "RPBE": -1.92}], "agreement": {"margin": 0.03, "all methods": {"on_each_member's_sign": {"agree": 2, "disagree": 0}, "on_each_pair's_order": {"agree": 1, "disagree": 0}}, "PBEsol against r²SCAN": {"on_each_member's_sign": {"agree": 2, "disagree": 0}, "on_each_pair's_order": {"agree": 1, "disagree": 0}, "mean_difference": 0.08, "mean_absolute_difference_as_percent_of_the_mean_size": 3.6, "mean_absolute_difference_in_changes_between_members_as_percent_of_their_mean_size": 40.0}, "RPBE against r²SCAN": {"on_each_member's_sign": {"agree": 2, "disagree": 0}, "on_each_pair's_order": {"agree": 1, "disagree": 0}, "mean_difference": 0.34, "mean_absolute_difference_as_percent_of_the_mean_size": 15.3, "mean_absolute_difference_in_changes_between_members_as_percent_of_their_mean_size": 40.0}}}]}